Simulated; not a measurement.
{"formula": "K2TeAt4", "space_group": "I4/mmm", "property": "Bader charges", "method": {"name": "r²SCAN+rVV10, with Bader's analysis of the density", "program": "our DFT code", "known_error": "In our tests on over 100 crystals, our DFT code's and VASP's mean charges of an element differed by 0.01 e in the median, and by about 0.3 e at most, in perchlorates, where our DFT code's match a calculation with all the electrons."}, "notes": ["A Bader charge is not an oxidation state: in a salt it's usually smaller, and in an alloy it also counts how the atoms share the space.", "Our own script averages the atoms' charges, and gives any maximum of the density on a bond between two like atoms of a non-metal or metalloid to those atoms.", "The values leave out spin–orbit coupling.", "The remaining notes are on the crystal's structure and ground state.", "Nearly all the compounds of At from which the hull is built are copies of like elements' compounds, so a missing competing phase is likelier than usual.", "Spin–orbit coupling, left out unless a result names it, is strong in At. In our r²SCAN tests it raised four astatides' formation energies by 0.2 eV per At atom, lowered KAtF₄'s by as much, and narrowed the astatides' gaps by up to 0.9 eV.", "The gap in r²SCAN+rVV10 is typically 20 to 30% too narrow, by our tests."], "structure": {"cell": {"a": 8.42, "c": 9.02}, "sites": [["K", "4d", 0, 0.5, 0.25], ["Te", "2a", 0, 0, 0], ["At", "8h", 0.2579, 0.2579, 0]], "relaxed_in": "r²SCAN+rVV10", "starting_structure": "a guess, made by putting other elements into another crystal's structure, with its cell estimated from like compounds, by learned potentials and a fit to DFT's volumes"}, "values": {"mean_charges_e": {"K": 0.83, "Te": 0.19, "At": -0.46}, "mean_basin_volumes_Å3": {"K": 23.5, "Te": 43.2, "At": 56.6}}, "ground_state": {"method": "r²SCAN+rVV10", "program": "our DFT code", "energy_above_hull_meV_per_atom": 44, "magnetic_order": "none"}, "run_times": {"this_property": ["Our DFT code, r²SCAN+rVV10 single point with Bader charges (7 atoms, 5×5×5 k-mesh): 20 s on 4 vCPUs (Intel Xeon)."]}}